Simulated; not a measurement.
{"series": "Local modes of H_i in fluorite CaF₂, by charge", "what_changes": "the charge", "about": "These values are gathered from the members' own records, and the series may have further members that aren't given here. A pair of members is compared in the methods that have both. The methods disagree on it if two put it in opposite orders, each by more than any stated margin, and it's otherwise too close to tell if one is within that margin. Signs are counted likewise. A percentage is null where the mean size is within the margin. Agreement between methods doesn't show that they're right.", "quantities": [{"quantity": "the harmonic wavenumber of the highest local vibrational mode of the defect's light atoms and their neighbours, in cm⁻¹", "methods_and_checks": ["Plane-wave PAW DFT in VASP, by finite displacements, in cells of 64 to 224 sites. Each method relaxes the defect itself, on one fixed lattice. A mode counts as local only outside the host's phonon bands, so a defect with none may still vibrate faster than one whose mode lies in a gap between them. Another method's value is for the mode that is highest in r²SCAN, though it may not be that method's own highest. It's r²SCAN's value times their ratio, which may be from a smaller cell or fewer k-points. A small v is a vacancy. For modes of H, r²SCAN passed a check against 43 measured lines, mostly stretches, in Si, Ge, III–V and II–VI compounds and oxides. Taking the anharmonic fundamental where one is given, it was 3.3% off on average and 12% at worst, and its changes between defects in one host were 15% off, with the right sign in all 61 that were over 3%. Ten of those stretches have only a harmonic value, which was 5% too high on average. With the same anharmonic shifts, HSE06 was about 4% off (mostly too high), PBEsol 6% (mostly too low) and RPBE 3%."], "members": [{"member": "-1", "note": "In r²SCAN it lies 118% above the host's phonon bands. The light atom with the largest share is H (95%), which is nearest to F at 2.49 Å and F at 2.49 Å.", "r²SCAN": 959.0, "HSE06": 961.0, "PBEsol": 906.0, "RPBE": 934.0}, {"member": "+1", "note": "In r²SCAN it lies 283% above the host's phonon bands. The light atom with the largest share is H (96%), which is nearest to F at 1.13 Å and F at 1.13 Å.", "r²SCAN": 1683.0, "HSE06": 1697.0, "PBEsol": 1823.0, "RPBE": 1717.0}], "agreement": {"margin": 10.0, "all methods": {"on_each_member's_sign": {"agree": 2, "disagree": 0}, "on_each_pair's_order": {"agree": 1, "disagree": 0}}, "HSE06 against r²SCAN": {"on_each_member's_sign": {"agree": 2, "disagree": 0}, "on_each_pair's_order": {"agree": 1, "disagree": 0}, "mean_difference": 8.0, "mean_absolute_difference_as_percent_of_the_mean_size": 0.6, "mean_absolute_difference_in_changes_between_members_as_percent_of_their_mean_size": 1.7}, "PBEsol against r²SCAN": {"on_each_member's_sign": {"agree": 2, "disagree": 0}, "on_each_pair's_order": {"agree": 1, "disagree": 0}, "mean_difference": 43.5, "mean_absolute_difference_as_percent_of_the_mean_size": 7.3, "mean_absolute_difference_in_changes_between_members_as_percent_of_their_mean_size": 26.7}, "RPBE against r²SCAN": {"on_each_member's_sign": {"agree": 2, "disagree": 0}, "on_each_pair's_order": {"agree": 1, "disagree": 0}, "mean_difference": 4.5, "mean_absolute_difference_as_percent_of_the_mean_size": 2.2, "mean_absolute_difference_in_changes_between_members_as_percent_of_their_mean_size": 8.1}}}]}